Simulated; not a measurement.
{"property": "cleavage with guests", "host": "Mo", "host_structure": "bcc", "plane": "(1 0 0)", "guest": "Be on Mo sites", "coverage": "2.52 per nm², which is 1 in 4 of the plane's own cells", "series": ["The cleavage of bcc Mo on (1 0 0), with guests on Mo sites, 1 in 4 cells", "The cleavage of bcc Mo on (1 0 0), with Be on Mo sites"], "definition": "The guests lie in an ordered sheet at the cut. The work of separation is the energy to part the crystal at a cut, per unit area, and so is the sum of the two new faces' energies. The rigid one moves the two sides apart with no atom relaxed, and the traction is its slope with the opening. The relaxed work's change for each guest is the guest's energy on the new face less that in the crystal, which is the segregation energy in Rice and Wang's theory of embrittlement. A negative one weakens the crystal. The number of guests is fixed, as in a fast fracture, and every cell is neutral. The relaxed work takes them from their lowest form in the crystal to their lowest on a face, and the rigid one parts the crystal as it has relaxed around them. The rigid values are those of one cut. The cut one layer further along, or one that leaves the guests on the other half, can be weaker. Other defects of the same atoms in the crystal, such as an interstitial guest beside a vacancy, weren't searched, and may be lower. The z axis is the plane's normal, so a slab's upper face is (1 0 0).", "method": "r²SCAN in VASP 6.6.1 (a patched build), on 40 sites that are 15.8 Å thick, in a cell of 6.30 × 6.30 Å, with about 12.5 Å of vacuum once they're apart. The learned potential PET-MAD ranked the plane's cuts, of which r²SCAN's lowest was taken, and searched the clean faces for a reconstruction in this cell. It then relaxed the guest from the faces' outermost Mo sites, and from each sort of Mo site in the crystal, in 22 relaxations. r²SCAN relaxed the lowest forms, and every value and structure here is DFT's. In the crystal the plane's lattice and the cell's lean were held, and its height relaxed on the coarser mesh, so the traction at no opening isn't quite zero. The guest was given no moment of its own in its relaxations. In the guest's relaxations, the host's own atoms were given moments only on a face whose clean form has some. Proposed forms in which a layer peels off, or a whole dense plane of a clean face slides onto other sites, were left out, since in a metastable crystal they begin another phase. The slab's middle, with 8 of its atoms, was held as in the crystal. The rest was relaxed on 18 k-points, and the energy is on 49 k-points, with Methfessel–Paxton smearing of 0.16 eV and, where its faces differ, a dipole correction. A relaxation had that only if the slab has a gap and its two vacuum levels differ by over 1 eV. The closed cell has the same points in the plane, and its cut was opened by lengthening its third vector, with fewer points along that as it opens, which can move the curve's tail by up to 3% of the work. All values are from plane waves to 600 eV and the PAW datasets Mo_sv_GW and Be. Stresses were corrected for the basis's Pulay stress. Moments, parallel on each face, were tried on any d elements among the atoms that lose bonds. A magnetic state is given if it's over 4 meV lower, so where moments are just setting in, a traction can be too high by a few per cent of the peak. PBEsol, RPBE and r²SCAN+rVV10 repeated the key energies, and the traction at r²SCAN's peak, as single points on its structures, strained to their own lattices, but for r²SCAN+rVV10, which is on r²SCAN's. The other functionals had the starting moments of r²SCAN's magnetic states, and tried no others. Bader's charges are from critic2. Neighbours are listed out to 3.33 Å, or to 1.22 times the nearest one's distance if that is more, and gaps are those on the k-mesh. There is no spin–orbit coupling, zero-point motion or temperature.", "known_errors": "On the cases calculated so far, the main method missed its check against published measurements, most of them taken from abstracts or at second hand: against solutes' measured enthalpies of segregation to elements' surfaces, the sign was right in 63 of 69. The size was off by 85% (0.33 eV) at the median of 30, and typically 1.7 times the measured one, and the order was right in 87% of the pairs whose measurements differ by over 30%. In a few tests, a finer k-mesh, a thicker slab or single points in a second code, our DFT code, moved a guest's change in the relaxed work by about 0.01 eV, or under 1% of its cell's work. A harder search of 9 random cases moved none by over 0.01 eV. Those forms are included, but a face, or a guest on a site, may have a lower one too. The changes in the rigid work and the traction depend far more on the guest's form, and on how it lies to the cut: with N in AlN, two equally low forms give the first as 0.0 and −1.0 eV. ", "doubts": ["Some of these results are doubtful; see the notes after them."], "change_in_the_relaxed_work_eV_per_guest": {"r2SCAN": -1.53, "PBEsol": -1.49, "RPBE": -1.35, "r2SCAN+rVV10": -1.61}, "agreement_on_that_change": "The methods agree on the sign. They span 0.26 eV, or 17% of their mean size.", "change_in_the_relaxed_work_percent": {"r2SCAN": -9.1, "PBEsol": -8.6, "RPBE": -9.0, "r2SCAN+rVV10": -8.7}, "change_in_the_rigid_work_eV_per_guest": {"r2SCAN": -1.62, "PBEsol": -1.43, "RPBE": -1.31, "r2SCAN+rVV10": -1.73}, "change_in_the_peak_traction_percent": {"r2SCAN": -5.1, "PBEsol": -3.6, "RPBE": -3.9, "r2SCAN+rVV10": -5.2}, "agreement_on_the_traction's_change": "The methods agree on the sign. They span 1.6 percentage points, or 36% of their mean size.", "relaxed_work_of_separation_J_per_m2": {"with_guests": {"r2SCAN": 6.19, "PBEsol": 6.47, "RPBE": 5.42, "r2SCAN+rVV10": 6.83}, "clean": {"r2SCAN": 6.81, "PBEsol": 7.08, "RPBE": 5.96, "r2SCAN+rVV10": 7.48}}, "peak_traction_GPa": {"with_guests": {"r2SCAN": 40.7, "PBEsol": 40.7, "RPBE": 35.7, "r2SCAN+rVV10": 42.3}, "clean": {"r2SCAN": 42.9, "PBEsol": 42.2, "RPBE": 37.1, "r2SCAN+rVV10": 44.6}}, "cut": {"bonds_broken_in_the_cell": "16 Mo–Mo of 2.73 Å, 8 Mo–Mo of 3.15 Å", "outermost_atoms": "4 Mo on both faces", "gap_between_its_atomic_planes_ang": 1.58}, "perfect_crystal_r2SCAN": {"space_group": "Im-3m (229)", "conventional_cell_to_which_the_indices_refer": {"a_ang": 3.151}, "atoms": [{"element": "Mo", "neighbours_ang": "8 Mo at 2.729, 6 Mo at 3.151", "bader_charge_e": 0.0}]}, "guest_in_the_crystal_r2SCAN": {"distance_from_the_cut's_middle_ang": 0.78, "neighbours_ang": "8 Mo at 2.723, 2 Mo at 3.060, 4 Mo at 3.151", "bader_charge_e": 0.72, "expansion_along_the_normal_on_the_coarser_mesh_ang": -0.07, "that_on_the_finer_mesh_estimated_from_its_remaining_stress_ang": -0.1, "starts_on_the_coarser_mesh": [{"start": "one of the search's", "ended": "as the one given"}], "structure": {"cell_ang": [[6.303, 0.0, 0.0], [0.0, 6.303, 0.0], [0.0, 0.0, 15.685]], "atoms_ang": ["Mo 1.572 -1.572 0.773", "Mo 3.151 -3.151 2.275", "Mo 4.727 -4.727 3.910", "Mo 6.303 -6.303 5.478", "Mo 7.878 -7.878 7.058", "Mo 9.454 -9.454 8.647", "Mo 11.029 -11.029 10.207", "Mo 12.606 -12.606 11.775", "Mo 14.178 -14.178 13.344", "Mo 1.572 1.572 0.773", "Mo 3.151 0.000 2.342", "Mo 4.727 -1.576 3.910", "Mo 6.303 -3.151 5.487", "Mo 7.878 -4.727 7.058", "Mo 9.454 -6.303 8.630", "Mo 11.029 -7.879 10.207", "Mo 12.606 -9.454 11.774", "Mo 14.178 -11.033 13.344", "Mo 15.757 -12.606 14.901", "Mo 4.731 -1.572 0.773", "Mo 6.303 -3.151 2.342", "Mo 7.879 -4.727 3.910", "Mo 9.454 -6.303 5.487", "Mo 11.030 -7.878 7.058", "Mo 12.606 -9.454 8.630", "Mo 14.182 -11.029 10.207", "Mo 15.757 -12.606 11.774", "Mo 17.336 -14.178 13.344", "Mo 18.908 -15.757 14.901", "Mo 4.731 1.572 0.773", "Mo 6.303 0.000 2.342", "Mo 7.879 -1.576 3.910", "Mo 9.454 -3.151 5.469", "Mo 11.030 -4.727 7.058", "Mo 12.606 -6.303 8.638", "Mo 14.182 -7.879 10.207", "Mo 15.757 -9.454 11.841", "Mo 17.336 -11.033 13.344", "Mo 18.908 -12.606 14.901", "Be 15.757 -15.757 14.901"]}}, "guest_on_a_face_r2SCAN": {"face": "upper", "height_over_the_host's_outermost_atom_ang": -0.23, "neighbours_ang": "1 Mo at 2.473, 2 Mo at 2.501, 1 Mo at 2.531, 1 Mo at 2.734, 2 Mo at 3.002, 2 Mo at 3.316", "bader_charge_e": 0.69, "work_function_eV": {"upper_face": 3.62, "lower_face": 3.97}, "starts_on_the_coarser_mesh": [{"start": "one of the search's", "ended": "as the one given"}], "structure": {"cell_ang": [[6.303, 0.0, 0.0], [0.0, 6.303, 0.0], [0.0, 0.0, 26.7]], "atoms_ang": ["Mo 1.745 -1.403 6.364", "Mo 3.139 -3.164 7.793", "Mo 4.729 -4.726 9.408", "Mo 6.301 -6.305 10.966", "Mo 7.879 -7.879 12.553", "Mo 9.454 -9.454 14.128", "Mo 11.032 -11.033 15.724", "Mo 12.602 -12.609 17.245", "Mo 14.174 -14.178 18.907", "Mo 1.402 1.402 6.363", "Mo 3.160 0.008 7.796", "Mo 4.725 -1.578 9.407", "Mo 6.301 -3.153 10.961", "Mo 7.879 -4.727 12.553", "Mo 9.454 -6.303 14.128", "Mo 11.029 -7.880 15.721", "Mo 12.602 -9.448 17.249", "Mo 14.177 -11.035 18.882", "Mo 15.760 -12.478 20.244", "Mo 4.554 -1.749 6.367", "Mo 6.311 -3.143 7.796", "Mo 7.874 -4.732 9.407", "Mo 9.453 -6.305 10.961", "Mo 11.030 -7.879 12.553", "Mo 12.606 -9.454 14.128", "Mo 14.184 -11.027 15.724", "Mo 15.763 -12.610 17.249", "Mo 17.334 -14.181 18.911", "Mo 19.036 -15.754 20.244", "Mo 4.900 1.744 6.364", "Mo 6.294 -0.009 7.798", "Mo 7.880 -1.574 9.408", "Mo 9.452 -3.154 10.954", "Mo 11.030 -4.727 12.553", "Mo 12.606 -6.303 14.128", "Mo 14.179 -7.877 15.724", "Mo 15.762 -9.450 17.293", "Mo 17.336 -11.038 18.907", "Mo 18.813 -12.701 20.260", "Be 15.727 -15.787 20.026"]}}, "clean_slab_r2SCAN": {"work_function_eV": 3.97, "largest_move_from_the_crystal's_sites_ang": 0.27, "gain_over_the_plane's_own_cell_by_reconstructing_J_per_m2": 0.15}, "rigid_opening_with_guests_r2SCAN": {"columns": ["opening_ang", "energy_J_per_m2", "traction_GPa", "largest_moment_muB"], "rows": ["0 | 0.0 | 0.32 | –", "0.25 | 0.415 | 28.7 | –", "0.45 | 1.104 | 38.5 | –", "0.65 | 1.906 | 40.7 | –", "0.9 | 2.894 | 37.6 | –", "1.4 | 4.477 | 25.7 | –", "2.2 | 5.885 | 11.1 | 0.9", "apart | 6.917 | – | 1.1"]}, "rigid_opening_clean_r2SCAN": {"columns": ["opening_ang", "energy_J_per_m2", "traction_GPa", "largest_moment_muB"], "rows": ["0 | 0.0 | -0.46 | –", "0.25 | 0.418 | 31.0 | –", "0.45 | 1.153 | 40.9 | –", "0.65 | 2.0 | 42.9 | –", "0.9 | 3.052 | 40.6 | –", "1.4 | 4.792 | 29.3 | –", "2.2 | 6.391 | 12.4 | 0.62", "apart | 7.573 | – | 0.74"]}, "notes_on_the_results": {"doubts": ["From either of two starts, a single point for PBEsol's value kept under half the moments of the state that it repeats, so it may be another magnetic state's.", "From either of two starts, a single point for RPBE's value kept under half the moments of the state that it repeats, so it may be another magnetic state's.", "r²SCAN gave the host's atoms at the faces moments of up to 1.1 μB, though the crystal isn't a magnet. It tends to overstate metals' magnetism."]}, "run_times": ["r²SCAN relaxation of the crystal, in VASP (1 atoms): 178 s on 16 vCPUs (AMD EPYC).", "a search of cuts and their faces on the learned potential PET-MAD (10 atoms): 68 s on 16 vCPUs (Intel Xeon).", "r²SCAN relaxation of a slab, in VASP (10 atoms): 504 s on 16 vCPUs (AMD EPYC).", "r²SCAN trial of moments, in VASP (10 atoms): 2,384 s on 16 vCPUs (AMD EPYC).", "r²SCAN relaxation of a slab, from a shake, in VASP (10 atoms): 1,091 s on 16 vCPUs (AMD EPYC).", "a search of faces in a wider cell on the learned potential PET-MAD (40 atoms): 252 s on 16 vCPUs (Intel Xeon).", "r²SCAN relaxation of a slab, in VASP, 3 runs (40 atoms): 1,081 to 9,305 s each on 32 vCPUs (AMD EPYC, Intel Xeon).", "r²SCAN trial of moments, in VASP (40 atoms): 6,161 s on 32 vCPUs (AMD EPYC).", "r²SCAN relaxation of a slab, from a shake, in VASP (40 atoms): 6,433 s on 32 vCPUs (AMD EPYC).", "a search of a guest's sites on the learned potential PET-MAD (40 atoms): 111 s on 16 vCPUs (AMD EPYC).", "r²SCAN single point of the closed cell, in VASP, 3 runs (40 atoms): 1,000 to 1,833 s each on 32 vCPUs (AMD EPYC).", "r²SCAN single point of a slab, in VASP, 4 runs (40 atoms): 3,921 to 7,690 s each on 32 vCPUs (AMD EPYC, Intel Xeon).", "r²SCAN single point of a partly opened cut, in VASP, 12 runs (40 atoms): 1,356 to 8,549 s each on 32 vCPUs (AMD EPYC).", "PBEsol relaxation of the crystal, in VASP (1 atoms): 78 s on 16 vCPUs (AMD EPYC).", "PBEsol single point of the closed cell, in VASP, 2 runs (40 atoms): 855 to 920 s each on 32 vCPUs (Intel Xeon).", "PBEsol single point of a slab, in VASP, 6 runs (40 atoms): 1,994 to 4,564 s each on 32 vCPUs (AMD EPYC).", "PBEsol single point of a partly opened cut, in VASP, 2 runs (40 atoms): 873 to 907 s each on 32 vCPUs (AMD EPYC, Intel Xeon).", "RPBE relaxation of the crystal, in VASP (1 atoms): 36 s on 16 vCPUs (AMD EPYC).", "RPBE single point of the closed cell, in VASP, 2 runs (40 atoms): 818 to 942 s each on 32 vCPUs (AMD EPYC, Intel Xeon).", "RPBE single point of a slab, in VASP, 6 runs (40 atoms): 1,591 to 5,102 s each on 32 vCPUs (AMD EPYC, Intel Xeon).", "RPBE single point of a partly opened cut, in VASP, 2 runs (40 atoms): 847 to 1,296 s each on 32 vCPUs (AMD EPYC).", "r²SCAN+rVV10 single point of the closed cell, in VASP, 2 runs (40 atoms): 1,036 to 1,224 s each on 32 vCPUs (AMD EPYC).", "r²SCAN+rVV10 single point of a slab, in VASP, 4 runs (40 atoms): 1,966 to 7,030 s each on 32 vCPUs (AMD EPYC, Intel Xeon).", "r²SCAN+rVV10 single point of a partly opened cut, in VASP, 2 runs (40 atoms): 1,623 to 1,633 s each on 32 vCPUs (AMD EPYC).", "r²SCAN relaxation of the crystal with its guest, in VASP (40 atoms): 2,766 s on 32 vCPUs (AMD EPYC)."]}